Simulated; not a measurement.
{"formula": "La3Mn2Si2N3", "space_group": "I4/mmm", "property": "magnetic ground state among collinear orders", "method": {"name": "r²SCAN", "program": "dft", "known_error": "On metals of V to Ni other than oxides and halides in our tests, it told rightly whether a magnet has a net moment or is an antiferromagnet in 82 of 96, made strong magnets' net moments 14% too large on average, and gave moments to 13 of 22 that have no magnetic order. Its competing phases and elements may have used any of our builds. Put on one zero, their energies agreed within 0.13 meV per atom in nine of ten, but about one magnetic run in fifty ended in another state."}, "notes": ["The moments are spins alone, and a site's is that within a sphere whose radius is about 0.4 of its atom's shortest bond.", "Plain r²SCAN's moments in the antiferromagnetic metals that we tested were about right where the measured ones are large, but 1 to 2 μB too high where those are about 2 μB or less. Plain r²SCAN also gives moments, small or large, to many metals that have no magnetic order."], "caution": "Some of these results are doubtful; see the notes after them.", "values": {"magnetic_order": "antiferromagnetic", "kind_of_order_is_decided_in_this_method": true, "net_moment_μB_per_formula_unit": 0.0, "site_moments_μB": {"Mn": [2.76, -2.76]}, "list_of_orders": [{"order": "spins opposed in half of the Mn–Mn pairs at 2.69 Å, all at 3.80 Å and none at 11.37 Å", "energy_meV_per_magnetic_atom": -55}, {"order": "spins opposed in half of the Mn–Mn pairs at 2.69 Å, all at 3.80 Å and all at 11.37 Å", "energy_meV_per_magnetic_atom": -54}, {"order": "spins opposed in 1/4 of the Mn–Mn pairs at 2.69 Å, half at 3.80 Å and all at 11.37 Å", "energy_meV_per_magnetic_atom": -33}, {"order": "the ground state's order (spins opposed in half of the Mn–Mn pairs at 2.69 Å, half at 3.80 Å and half at 11.37 Å)", "energy_meV_per_magnetic_atom": -27}, {"order": "parallel spins", "energy_meV_per_magnetic_atom": 0}, {"order": "spins opposed in all of the Mn–Mn pairs at 2.69 Å, none at 3.80 Å and all at 11.37 Å", "energy_meV_per_magnetic_atom": 9.2}]}, "structure": {"cell": {"a": 3.826, "c": 22.809}, "sites": [["La", "2a", 0, 0, 0], ["La", "4e", 0, 0, 0.3844], ["Mn", "4d", 0, 0.5, 0.25], ["Si", "4e", 0, 0, 0.1857], ["N", "2b", 0, 0, 0.5], ["N", "4e", 0, 0, 0.1084]], "relaxed_in": "r²SCAN", "starting_structure": "a guess, made by putting other elements into another crystal's structure, and relaxing or resizing it with learned potentials"}, "ground_state": {"method": "r²SCAN", "program": "dft", "energy_above_hull_meV_per_atom": 18}, "notes_on_the_results": {"notes": ["By their coarse meshes of k-points, the list's energies can be several meV off.", "Spins are opposed in half of the Mn–Mn pairs at 2.71 Å and in half at 3.83 Å. The spins form (101) layers 1.9 Å apart, two up and two down.", "This is the lowest state found from 14 collinear starts. The list's distances and energies, per Mn, are from rougher runs with fewer k-points, on the structure relaxed from parallel spins. With the two compared states relaxed and with the full k-points, this state lies 96 meV per Mn below parallel spins. The order that is lowest in the list ends 27 meV per Mn above this one. The list leaves out further states, from −0.5 up.", "In its magnetic order, a distortion strains the crystal by up to 1.4% and shifts atoms by up to 0.09 Å, which is averaged out in the structure that is given.", "The ground state's bands, in r²SCAN, touch or overlap only slightly, and that functional can close a real gap."]}}